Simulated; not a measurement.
{"material": "Pm-3m ScPd₃(110) on Cc Cu₂GeSe₃(010)", "family": "metals on semiconductors and insulators", "design": {"substrate": "Cu2GeSe3", "film": "ScPd3", "fit": 1}, "method": "One abrupt interface between two stoichiometric slabs in vacuum, at 0 K, with the film strained to the substrate. Indices are on the axes of each space group's standard setting. Each crystal was relaxed beforehand in r²SCAN+rVV10 in VASP. The learned potential PET-MAD ranked its faces and endings, and with D3 chose the arrangement, and but for magnetic metals and some other magnets set the film's thinning and inner displacements and each slab's far face, which DFT holds as they are. r²SCAN+rVV10 in our DFT code (PAW, 480 eV, dipole correction) relaxed up to 6 Å on each side of the interface, and the same atoms of each slab alone, for up to three pairs of endings. The values are those of the pair with the highest work of separation less the cost of its two cuts, which is the potential's less what the bare slabs gain in DFT. Band edges are those of the unstrained bulk crystals in HSE06, plus any spin–orbit shift from r²SCAN in VASP, lined up by the atoms' potentials in each slab's middle, and followed to the interface along any field there.", "check_against_measurements": {"summary": "The barriers were compared with published measurements on 249 pairs, whatever face was measured and with a pair's two barriers related by its measured gap, and were 0.45 eV off for electrons and 0.53 for holes (root mean square), with the largest misses on wide gaps. Their differences between two substrates under one metal beat predicting none, though for electrons only narrowly without the gaps of over 5 eV, but those between two metals on one substrate didn't: they were 0.44 eV off against 0.38, though 70% of those measured at 0.2 eV or more had the right sign. The works were compared with those of 62 pairs, mostly from liquid drops on ceramics or glass and then raised by 28% (the median by which the solid metals' calculated surface energies exceed their liquids' measured surface tensions), and were 0.76 J/m² too high on average, most of all on nitrides, SiC and diamond, and their differences were worse than predicting none (1.04 against 0.54 J/m²). The dipole is unchecked. Where two metals' barriers were calculated to differ by 0.65 eV or more, the measured difference was typically a third of that, so a ranking of metals is the calculation's, and may not hold in real contacts. The 25 electron barriers that were calculated at 0.6 eV or less, with 1.5 eV or more for holes, were 0.5 eV too low on average. About a fifth of the library was added after this comparison: most of its magnets, ordered alloys and semimetals, every crystal of over 24 atoms, and those with Pr, Nd or a noble gas. Eleven electron barriers with those metals, seven of them Cr's, were then 0.77 eV off, or 0.43 without Cr on BN, which was 2.2 eV too low. Three more were stopped unfinished.", "properties": {"electron barrier": {"bar": "missed, with an error in a change of substrate of 0.63 eV, against a bar of 0.40 and 1.31 for predicting no change", "least_change_taken_as_resolved": "0.65 eV"}, "hole barrier": {"bar": "missed, with an error in a change of substrate of 0.80 eV, against a bar of 0.40 and 1.71 for predicting no change", "least_change_taken_as_resolved": "0.8 eV"}}, "failed": {"a barrier's change between two metals on one substrate": "an error of 0.44 eV, against a bar of 0.40 and 0.38 for predicting no change", "work of separation": "an error in a change of 1.04 J/m², against a bar of 0.45 and 0.54 for predicting no change"}}, "known_limit": "Against measurements of liquid metals on crystals with a gap, this method's works of separation did worse than predicting no change. They are those of ideal, clean faces, and can be many times the measured ones, above all on diamond, SiC and nitrides. Our DFT code often warns that a k-mesh, which is shifted off Γ, lacks the crystal's symmetry. For 107 bulk crystals with that warning, the HSE06 gaps were within 0.1 eV of VASP's. Its effect on the slabs is untested.", "warnings": ["Nothing tests how far the two crystals would react in time, or whether this interface could be grown. Other faces, endings or oxygen contents can give very different values."], "caution": "Some of these results are doubtful; see the notes after them.", "substrate": {"formula": "Cu2GeSe3", "space_group": "Cc", "lattice_lengths_A": [6.754, 11.783, 6.797], "face": "(010)", "cells_in_the_ending": 1, "outer_planes_before_relaxing": "CuGeSe₂, Cu₂Se₂ at 1.9 Å", "on_the_relaxed_bare_face": "each element's outermost atom lies at a depth of 0.0 Å for Se, 0.8 Å for Ge and 0.9 Å for Cu", "hse06_gap_eV": 0.48, "r2scan_rvv10_gap_without_spin_orbit_coupling_eV": 0.08, "spin_orbit_coupling_included": true, "bare_ionisation_energy_eV": 5.32, "bare_electron_affinity_eV": 4.84}, "film": {"formula": "ScPd3", "space_group": "Pm-3m", "lattice_lengths_A": [3.966, 3.966, 3.966], "face": "(110)", "cells_in_the_ending": 1, "outer_planes_before_relaxing": "Pd, ScPd at 1.4 Å, Pd₂ at 2.8 Å (the cut goes through a plane of Pd₂, and leaves it partly filled, with Pd)", "on_the_relaxed_bare_face": "each element's outermost atom lies at a depth of 0.0 Å for Pd and 1.3 Å for Sc", "note": "The lattice lengths are the unstrained crystal's, and the bare levels the strained film's.", "bare_work_function_eV": 4.16}, "fit": "2 cells of ScPd₃(110) on 1 of Cu₂GeSe₃(010), with [1-1-1] along [100], in 43.4 Å² and 88 atoms; the film is strained by −0.8% and −1.7% in the plane and +1.3% along its normal", "values": {"electron_barrier_eV": 0.01, "hole_barrier_eV": 0.47, "work_of_separation_J_per_m2": 2.51, "shortest_distance_across_A": 2.43, "interface_dipole_eV": -0.69}, "standard_errors": {"electron_barrier_eV": 0.2, "hole_barrier_eV": 0.2, "interface_dipole_eV": 0.2}, "definitions": {"electron_barrier_eV": "The substrate's conduction edge less the Fermi level.", "hole_barrier_eV": "The Fermi level less the substrate's valence edge.", "work_of_separation_J_per_m2": "The energy to part the interface into two relaxed slabs, with the film still strained.", "shortest_distance_across_A": "The shortest distance between an atom of the substrate and one of the film.", "interface_dipole_eV": "How far joining raises the film's levels against the substrate's, from where a common vacuum level puts them.", "standard_errors": "Rough allowances for tied endings, a field in a slab, charge in r²SCAN's bands or a semimetal's gap on the k-mesh. They aren't statistical, and leave out the method's own error."}, "search": ["the learned potential PET-MAD, with D3's dispersion, relaxed 32 placings of 3 pairs of endings, and has a work of separation of 2.55 J/m² for this one", "Cu₂GeSe₃ ends, before relaxing and in one cell of its face, in CuGeSe₂, Cu₂Se₂ at 1.9 Å", "ScPd₃ ends, before relaxing and in one cell of its face, in Pd, ScPd at 1.4 Å, Pd₂ at 2.8 Å (the cut goes through a plane of Pd₂, and leaves it partly filled, with Pd)"], "other_endings": ["in the same DFT with ScPd₃ ending in Pd₂, ScPd at 1.4 Å, Pd₂ at 2.8 Å, which ranks 0.20 J/m² behind: electron barrier 0.00 eV, hole barrier 0.48 eV, dipole −0.31 eV and work of separation 2.12 J/m², with a bare work function of 4.53 eV for ScPd₃ and Pd–Se nearest across (its joined cell's furthest atom, of Ge, moved 1.51 Å; less sure, for charge in r²SCAN's own bands, a rearranged joined cell and the start of a reaction or of mixing)", "in the same DFT with ScPd₃ ending in ScPd, Pd₂ at 1.4 Å, ScPd at 2.8 Å, which ranks 0.35 J/m² behind: electron barrier 0.04 eV, hole barrier 0.44 eV, dipole −1.13 eV and work of separation 1.98 J/m², with a bare work function of 3.75 eV for ScPd₃ and Pd–Ge nearest across (its joined cell's furthest atom, of Ge, moved 0.46 Å; less sure, for charge in r²SCAN's own bands)"], "bonding": "shortest distance across 2.43 Å (Pd–Ge, the film's atom first); contacts within 1.17 times their covalent radii and 0.7 Å of both atoms' shortest: Pd–Ge 9.2 per nm² at 2.43–2.60 Å, Pd–Se 13.8 per nm² at 2.54–3.00 Å, Sc–Se 4.6 per nm² at 2.61 Å, Pd–Cu 11.5 per nm² at 2.66–2.88 Å, Sc–Cu 4.6 per nm² at 2.97–2.99 Å, Sc–Ge 4.6 per nm² at 3.01–3.04 Å", "structure": {"cell_A": [[6.754, 0.0, 0.0], [2.229, 6.421, 0.0], [0.0, 0.0, 50.4]], "symbols": "Se Se Cu Ge Cu Se Se Cu Ge Cu Se Se Se Se Cu Ge Cu Se Se Cu Ge Cu Se Se Se Se Cu Ge Cu Se Se Cu Ge Cu Se Se Se Se Cu Ge Cu Se Se Cu Ge Cu Se Se Pd Sc Pd Pd Pd Sc Pd Pd Pd Sc Pd Pd Pd Sc Pd Pd Pd Sc Pd Pd Pd Sc Pd Pd Pd Sc Pd Pd Pd Sc Pd Pd Pd Sc Pd Pd Pd Sc Pd Pd", "substrate_atoms": 48, "positions_from_the_learned_potential_A": [[2.07, 3.98, 7.11], [4.34, 0.84, 7.01], [8.47, 6.19, 7.9], [4.05, 3.0, 7.78], [3.4, 0.12, 9.11], [5.52, 4.11, 9.21], [1.08, 0.87, 9.25], [7.79, 3.29, 9.18], [6.65, 0.15, 11.15], [4.47, 3.2, 11.18], [2.19, 4.08, 11.18], [4.37, 0.82, 11.19], [5.47, 4.04, 13.18], [1.09, 0.86, 13.18], [3.36, 0.0, 13.19], [7.74, 3.35, 13.21], [6.67, 0.03, 15.1], [2.17, 4.08, 15.12], [4.43, 0.86, 15.14], [4.4, 3.24, 15.16], [3.25, 0.14, 17.05], [7.86, 3.21, 17.07], [5.59, 4.07, 17.08], [0.98, 0.83, 17.08], [2.1, 4.04, 19.07], [4.47, 0.86, 19.07], [6.74, 0.0, 19.08], [4.36, 3.35, 19.1], [3.29, 0.03, 20.99], [5.55, 4.08, 21.01], [1.05, 0.86, 21.03], [7.78, 3.24, 21.05], [6.62, 0.14, 22.94], [4.48, 3.21, 22.96], [2.21, 4.07, 22.97], [4.36, 0.83, 22.97], [5.5, 4.06, 24.9], [1.08, 0.87, 24.94], [3.35, 0.02, 24.98], [7.77, 3.38, 25.05], [6.49, 0.05, 26.78], [2.23, 4.12, 27.02], [4.29, 0.82, 27.04], [4.39, 3.13, 26.8], [3.76, 0.53, 29.61], [1.3, 3.59, 29.35], [5.76, 4.29, 28.44], [1.2, 1.12, 28.42], [5.7, 1.9, 43.39], [5.72, 4.33, 42.14], [7.92, 5.91, 42.07], [3.46, 0.31, 40.77], [5.71, 1.92, 40.71], [7.96, 5.93, 39.32], [5.72, 4.34, 39.33], [5.71, 1.92, 37.93], [3.47, 0.32, 37.93], [5.71, 4.33, 36.51], [7.95, 5.93, 36.51], [3.48, 0.32, 35.09], [5.72, 1.92, 35.11], [7.96, 5.93, 33.71], [5.72, 4.33, 33.72], [5.68, 1.9, 32.3], [3.45, 0.3, 32.25], [5.7, 4.3, 31.02], [7.96, 5.88, 30.77], [5.76, 1.95, 29.42], [3.44, 5.12, 43.39], [1.23, 1.12, 42.14], [3.43, 2.7, 42.07], [7.95, 3.52, 40.77], [3.45, 5.13, 40.71], [3.46, 2.72, 39.32], [1.23, 1.13, 39.33], [3.45, 5.13, 37.93], [7.96, 3.53, 37.93], [1.21, 1.12, 36.51], [3.46, 2.72, 36.51], [7.97, 3.53, 35.09], [3.46, 5.14, 35.11], [3.45, 2.73, 33.71], [1.22, 1.13, 33.71], [3.43, 5.11, 32.3], [7.96, 3.52, 32.23], [1.19, 1.12, 31.01], [3.41, 2.74, 30.77], [3.51, 5.16, 29.47]], "relaxed_positions_A": [[2.07, 3.98, 7.11], [4.34, 0.84, 7.01], [8.47, 6.19, 7.9], [4.05, 3.0, 7.78], [3.4, 0.12, 9.11], [5.52, 4.11, 9.21], [1.08, 0.87, 9.25], [7.79, 3.29, 9.18], [6.65, 0.15, 11.15], [4.47, 3.2, 11.18], [2.19, 4.08, 11.18], [4.37, 0.82, 11.19], [5.47, 4.04, 13.18], [1.09, 0.86, 13.18], [3.36, 0.0, 13.19], [7.74, 3.35, 13.21], [6.67, 0.03, 15.1], [2.17, 4.08, 15.12], [4.43, 0.86, 15.14], [4.4, 3.24, 15.16], [3.25, 0.14, 17.05], [7.86, 3.21, 17.07], [5.59, 4.07, 17.08], [0.98, 0.83, 17.08], [2.1, 4.04, 19.07], [4.47, 0.86, 19.07], [6.74, 0.0, 19.08], [4.36, 3.35, 19.1], [3.29, 0.03, 20.99], [5.55, 4.08, 21.01], [1.05, 0.86, 21.03], [7.78, 3.24, 21.05], [6.62, 0.14, 22.94], [4.48, 3.21, 22.96], [2.21, 4.07, 22.97], [4.36, 0.83, 22.97], [5.5, 4.06, 24.9], [1.09, 0.87, 24.94], [3.36, 0.02, 24.99], [7.77, 3.38, 25.05], [6.5, 0.07, 26.79], [2.25, 4.13, 27.01], [4.29, 0.8, 27.07], [4.41, 3.12, 26.8], [3.81, 0.56, 29.71], [1.29, 3.59, 29.37], [5.75, 4.31, 28.43], [1.21, 1.1, 28.42], [5.68, 1.89, 43.41], [5.7, 4.31, 42.16], [7.9, 5.89, 42.1], [3.44, 0.29, 40.79], [5.7, 1.9, 40.73], [7.94, 5.92, 39.35], [5.7, 4.32, 39.35], [5.7, 1.9, 37.95], [3.45, 0.3, 37.95], [5.69, 4.31, 36.53], [7.94, 5.92, 36.53], [3.46, 0.3, 35.1], [5.71, 1.91, 35.11], [7.95, 5.91, 33.75], [5.7, 4.31, 33.71], [5.66, 1.88, 32.29], [3.44, 0.29, 32.26], [5.69, 4.27, 31.04], [7.98, 5.86, 30.77], [5.77, 1.96, 29.4], [3.42, 5.1, 43.41], [1.21, 1.1, 42.16], [3.41, 2.68, 42.1], [7.93, 3.5, 40.79], [3.43, 5.11, 40.73], [3.45, 2.71, 39.35], [1.21, 1.11, 39.35], [3.44, 5.11, 37.95], [7.94, 3.51, 37.95], [1.2, 1.1, 36.53], [3.44, 2.71, 36.53], [7.95, 3.51, 35.11], [3.45, 5.12, 35.12], [3.44, 2.72, 33.75], [1.2, 1.11, 33.71], [3.42, 5.1, 32.3], [7.95, 3.51, 32.24], [1.16, 1.11, 31.03], [3.4, 2.77, 30.77], [3.51, 5.15, 29.46]], "largest_force_eV_per_A": 0.065}, "notes_on_the_results": {"warnings": ["The Fermi level has reached r²SCAN's own conduction band, whose carriers hold it back, so the barriers are less sure. The edges are read just behind the relaxed atoms."]}, "run_times": ["structure search with the learned potential PET-MAD and D3 (88 atoms): 170 s on 16 vCPUs (Intel Xeon).", "r²SCAN+rVV10 potentials and edges of a bulk crystal in our DFT code (12 atoms): 21 s on 16 vCPUs (AMD EPYC).", "HSE06 band edges of a bulk crystal in our DFT code (12 atoms): 28 s on 16 vCPUs (AMD EPYC).", "r²SCAN+rVV10 relaxation of a slab in our DFT code, 7 runs (40 to 88 atoms): 85 to 1,468 s each on 16 vCPUs (AMD EPYC, Intel Xeon).", "r²SCAN+rVV10 single point of a slab in our DFT code, 7 runs (40 to 88 atoms): 67 to 873 s each on 16 vCPUs (AMD EPYC, Intel Xeon)."]}